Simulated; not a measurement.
{"interface": "coincidence interface of C54 TiSi2(001) with Ru(0001)", "series": ["Clean interfaces of C54 TiSi2(001) with liners and caps", "Clean interfaces of conductors with Ru(0001)"], "method": "Plane-wave PAW r²SCAN in our DFT code, at 0 K, with a smooth cutoff centred on 450 eV. The cell is a superlattice of 132 atoms and 79 Å², with no vacuum. The wire, TiSi2, has its own lattice, and its partner is strained to fit. The atoms and the period were relaxed with 3×3 k-points in the plane and 0.25 eV of Gaussian smearing. The works are from single points with 5×5 k-points and 0.2 eV, extrapolated to no smearing, each with a search for lower electronic states, magnetic ones included. The superlattice's k-points are staggered along z on purpose, for which our DFT code can warn of an asymmetric mesh. A parted cell has 13 Å of vacuum and a dipole correction, and was shaken and relaxed, with the atoms at the superlattice's second interface held. No reconstruction of a bare face was searched for. r²SCAN+rVV10, PBEsol and RPBE are single points on those structures, scaled to their own volumes of TiSi2.", "search": "The learned potentials PET-MAD-XS and PET-MAD proposed forms of a slab, in three independent searches. They made 78 relaxations and 176 short anneals, over translations of one crystal and over the number of TiSi2 formula units at the interface. DFT's low forms then had 8 anneals of 20 ps on another learned potential. The orientation and the partner's termination were chosen, and not searched. The interface was kept sharp, so mixing and reaction weren't tried. The wire's termination was chosen too, and it kept its formula, though a real interface may be richer in one of its elements. r²SCAN relaxed 8 of the forms. The lowest (on the finer mesh, where several were close), or a more symmetric one within 0.03 eV of it, was closed into the superlattice, whose second interface is as cut. That was relaxed again when shaken. Nothing there was over 0.05 eV lower.", "known_errors": "On the same structures of nine interfaces with small repeats and no magnetic metal, two of them with compound wires, VASP's r²SCAN (with rVV10 for one), on other k-points, gave works of separation within 0.05 J/m², and within 1.4%, of our DFT code's. In 12 interfaces with elemental wires that were drawn at random, and in five on SiO2, further anneals of twice the length, from another seed, found no form over 0.05 eV lower. No conductor's thickness was tested. A real liner is often amorphous, off its formula, oxidised or mixed with the wire, and a small cell has no widely spaced misfit dislocations.", "lab_check": "This sort missed its lab check, of works of adhesion. Differences between pairs were off by 1.35 J/m², or 143% of their measured size. Ours was the weakest of the one to three interfaces that we calculated for a pair. Those are at 0 K, and their bare faces can be far more reactive than real ones, while most measurements were made hot.", "works": {"about": "The work of adhesion parts the two materials, and leaves a perfect face of TiSi2. It's also the work of separation. The last work parts the wire itself, and leaves its 12 nearest atoms in the cell on the partner, in the nearest minimum.", "work_of_adhesion_J_m2": {"r²SCAN": 4.92, "r²SCAN+rVV10": 5.53, "PBEsol": 5.19, "RPBE": 4.2}, "work_of_parting_within_the_wire_J_m2": {"r²SCAN": 3.43, "r²SCAN+rVV10": 3.94, "PBEsol": 3.74, "RPBE": 2.95}, "weaker_cut_by_the_works_of_separation_and_of_parting": {"within the wire": ["r²SCAN", "r²SCAN+rVV10", "PBEsol", "RPBE"]}}, "r²SCAN": {"surface_cells_of_wire_and_partner": [1, 3], "angle_between_their_shortest_lattice_vectors_deg": 29.9, "wire_strain_percent": 0, "partner_principal_strains_percent": [2.0, 1.4], "wire_thickness_A": 14.9, "partner_thickness_A": 8.4, "wire_atoms_in_a_full_layer": 12, "wire_atoms_added_at_the_interface": 0, "wires_outer_layers": [{"atoms": 12, "spacing_from_the_partners_first_layer_A": 1.99}], "pairs_across_the_interface": {"Si-Ru": {"shortest_A": 2.45, "within_3.08_A": {"pairs_per_nm2": 30.5, "mean_A": 2.51}}, "Ti-Ru": {"shortest_A": 2.61, "within_3.67_A": {"pairs_per_nm2": 15.3, "mean_A": 2.63}}}, "layers": {"the wire's first layer": {"Si": {"atoms": 8, "bader_charge_e": -0.18, "range_of_heights_A": 0.0}, "Ti": {"atoms": 4, "bader_charge_e": 1.32, "range_of_heights_A": 0.0}}, "the partner's first layer": {"Ru": {"atoms": 12, "bader_charge_e": -0.32, "range_of_heights_A": 0.09}}, "the wire's middle": {"Si": {"atoms": 8, "bader_charge_e": -0.62}, "Ti": {"atoms": 4, "bader_charge_e": 1.25}}, "the partner's middle": {"Ru": {"atoms": 24, "bader_charge_e": 0.01}}}, "work_functions_of_the_bare_faces_eV": {"wire": 3.8, "partner, as strained": 4.89}, "with_more_or_fewer_of_the_wires_atoms": {"about": "These are on the relaxations' mesh, with atoms taken from or given to bulk TiSi2. The search's slabs have only about 8 Å of the wire, with a free face, and could slide and rebuild.", "lowest_slab_found_by_atoms_added_eV": {"-3": 4.56, "0": 0.0, "+3": 4.59, "+12": 1.99}}}, "structure": {"about": "The superlattice's repeat, relaxed in r²SCAN, in Å. The interface is at z = 11.62, with the wire below it, and x is the wire's [110].", "cell": [[2.4, -4.132, 0.0], [7.115, 4.132, 0.0], [-1.969, -2.081, 23.231]], "atoms": ["Si 2.586 -4.038 2.030", "Si 4.944 0.095 2.030", "Si 7.413 -1.250 2.035", "Si 2.656 -1.250 2.035", "Ti 7.358 1.487 2.039", "Ti 5.000 -2.646 2.039", "Ti 6.176 -0.581 4.165", "Si 6.134 2.158 4.165", "Si 1.463 -3.319 4.165", "Ti 1.418 -0.581 4.165", "Si 3.777 -1.974 4.165", "Si 3.820 0.813 4.165", "Ti 8.559 -0.580 6.292", "Ti 3.802 -0.580 6.292", "Si 6.210 0.825 6.295", "Si 3.852 -3.307 6.295", "Si 1.396 -1.985 6.301", "Si 6.154 -1.985 6.301", "Si 7.330 0.056 8.416", "Si 2.572 0.056 8.416", "Si 0.262 -1.238 8.429", "Si 5.019 -1.238 8.429", "Ti 4.977 1.473 8.457", "Ti 2.619 -2.659 8.457", "Ti 0.147 -2.661 10.508", "Ti 4.905 -2.661 10.508", "Si 2.512 -4.027 10.674", "Si 4.869 0.106 10.674", "Si 7.303 -1.349 10.677", "Si 2.545 -1.349 10.677", "Ru 1.662 0.009 12.569", "Ru 6.420 0.009 12.569", "Ru -0.707 -1.375 12.609", "Ru 4.050 -1.375 12.609", "Ru 4.012 1.379 12.655", "Ru 1.655 -2.753 12.655", "Ru 0.076 -2.752 14.727", "Ru 4.834 -2.752 14.727", "Ru 2.453 -1.374 14.745", "Ru 7.211 -1.374 14.745", "Ru 4.831 0.011 14.748", "Ru 2.473 -4.122 14.748", "Ru -0.715 -1.373 16.813", "Ru 4.043 -1.373 16.813", "Ru 1.662 0.008 16.813", "Ru 6.420 0.008 16.813", "Ru 4.018 1.381 16.838", "Ru 1.661 -2.752 16.838", "Ru 2.445 -1.379 18.909", "Ru 7.202 -1.379 18.909", "Ru 4.828 0.020 18.952", "Ru 2.471 -4.113 18.952", "Ru 0.093 -2.742 18.990", "Ru 4.851 -2.742 18.990", "Si 4.100 -1.303 20.881", "Si -0.658 -1.303 20.881", "Si 6.514 -0.006 20.886", "Si 1.756 -0.006 20.886", "Ti 4.128 1.396 21.057", "Ti 1.770 -2.736 21.057", "Ti 2.998 -0.590 23.103", "Ti 0.640 -4.722 23.103", "Si 5.422 0.790 23.133", "Si 3.064 -3.342 23.133", "Si 5.331 -1.977 23.146", "Si 0.574 -1.977 23.146"]}, "run_times": ["search for the interface's forms with the learned potentials PET-MAD-XS and PET-MAD, 3 runs (96 atoms): 362 to 982 s each on 16 vCPUs (AMD EPYC, Intel Xeon).", "r²SCAN relaxation of a bulk crystal, in our DFT code, 2 runs (2 to 24 atoms): 10 to 101 s each on 8 vCPUs (AMD EPYC).", "r²SCAN relaxation, in our DFT code, 6 runs (93 to 132 atoms): 112 to 342 s each on 16 vCPUs (AMD EPYC).", "anneals by molecular dynamics, and relaxations with a learned potential, and not DFT, 2 runs (96 atoms): 325 to 359 s each on one shared H100.", "r²SCAN relaxation, in our DFT code, 6 runs (96 to 132 atoms): 10 to 16 s each on one H200.", "r²SCAN relaxation, in our DFT code (96 atoms): 13 s on one H100.", "r²SCAN single point, in our DFT code, 4 runs (96 to 132 atoms): 10 to 49 s each on one H200.", "r²SCAN single point, in our DFT code, 2 runs (96 to 132 atoms): 11 to 65 s each on one H100.", "search for the second interface's translation with the learned potential PET-MAD (132 atoms): 90 s on 8 vCPUs (AMD EPYC).", "r²SCAN+rVV10 relaxation of a bulk crystal, in our DFT code (24 atoms): 169 s on 8 vCPUs (AMD EPYC).", "r²SCAN+rVV10 single point, in our DFT code, 3 runs (132 atoms): 33 to 57 s each on one H200.", "PBEsol relaxation of a bulk crystal, in our DFT code (24 atoms): 104 s on 8 vCPUs (AMD EPYC).", "PBEsol single point, in our DFT code, 3 runs (132 atoms): 20 to 28 s each on one H200.", "RPBE relaxation of a bulk crystal, in our DFT code (24 atoms): 97 s on 8 vCPUs (AMD EPYC).", "RPBE single point, in our DFT code, 2 runs (132 atoms): 26 to 32 s each on one H200.", "RPBE single point, in our DFT code (132 atoms): 31 s on one H100."]}